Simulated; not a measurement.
{"formula": "RbBa2SbO5", "space_group": "Immm", "property": "Bader charges", "method": {"name": "r²SCAN, with Bader's analysis of the density", "program": "our DFT code", "known_error": "In our tests on over 100 crystals, our DFT code's and VASP's mean charges of an element differed by 0.01 e in the median, and by about 0.3 e at most, in perchlorates, where our DFT code's match a calculation with all the electrons."}, "notes": ["A Bader charge is not an oxidation state: in a salt it's usually smaller, and in an alloy it also counts how the atoms share the space.", "Our own script averages the atoms' charges, and gives any maximum of the density on a bond between two like atoms of a non-metal or metalloid to those atoms.", "The values leave out spin–orbit coupling.", "The remaining notes are on the crystal's structure and ground state.", "The gap in r²SCAN is typically 20 to 30% too narrow, by our tests."], "structure": {"cell": {"a": 4.12, "b": 6.511, "c": 11.958}, "sites": [["Rb", "2a", 0, 0, 0], ["Ba", "4j", 0.5, 0, 0.2733], ["Sb", "2c", 0.5, 0.5, 0], ["O", "2d", 0.5, 0, 0.5], ["O", "8l", 0, 0.2098, 0.3778]], "relaxed_in": "r²SCAN", "starting_structure": "a guess, made by putting other elements into another crystal's structure, and relaxing or resizing it with learned potentials"}, "values": {"mean_charges_e": {"Rb": 0.84, "Ba": 1.54, "Sb": 2.97, "O": -1.38}, "mean_basin_volumes_Å3": {"Rb": 25.6, "Ba": 24.4, "Sb": 9.2, "O": 15.3}}, "ground_state": {"method": "r²SCAN", "program": "our DFT code", "energy_above_hull_meV_per_atom": 0, "magnetic_order": "none"}, "run_times": {"this_property": ["Our DFT code, r²SCAN single point with Bader charges (9 atoms, 240 k-points): 13 s on 4 vCPUs (AMD EPYC)."]}}